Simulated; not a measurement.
{"material": "P6₃/mmc Ti₂AlN(0001) on R-3m Ba₃V₂O₈(0001)", "family": "metals on semiconductors and insulators", "design": {"substrate": "Ba3V2O8", "film": "Ti2AlN", "fit": 1}, "method": "One abrupt interface between two stoichiometric slabs in vacuum, at 0 K, with the film strained to the substrate. Indices are on the axes of each space group's standard setting. Each crystal was relaxed beforehand in r²SCAN+rVV10 in VASP. The learned potential PET-MAD ranked its faces and endings, and with D3 chose the arrangement, and but for magnetic metals and some other magnets set the film's thinning and inner displacements and each slab's far face, which DFT holds as they are. r²SCAN+rVV10 in our DFT code (PAW, 480 eV, dipole correction) relaxed up to 6 Å on each side of the interface, and the same atoms of each slab alone, for up to three pairs of endings. The values are those of the pair with the highest work of separation less the cost of its two cuts, which is the potential's less what the bare slabs gain in DFT. Band edges are those of the unstrained bulk crystals in HSE06, plus any spin–orbit shift from r²SCAN in VASP, lined up by the atoms' potentials in each slab's middle, and followed to the interface along any field there.", "check_against_measurements": {"summary": "The barriers were compared with published measurements on 249 pairs, whatever face was measured and with a pair's two barriers related by its measured gap, and were 0.45 eV off for electrons and 0.53 for holes (root mean square), with the largest misses on wide gaps. Their differences between two substrates under one metal beat predicting none, though for electrons only narrowly without the gaps of over 5 eV, but those between two metals on one substrate didn't: they were 0.44 eV off against 0.38, though 70% of those measured at 0.2 eV or more had the right sign. The works were compared with those of 62 pairs, mostly from liquid drops on ceramics or glass and then raised by 28% (the median by which the solid metals' calculated surface energies exceed their liquids' measured surface tensions), and were 0.76 J/m² too high on average, most of all on nitrides, SiC and diamond, and their differences were worse than predicting none (1.04 against 0.54 J/m²). The dipole is unchecked. Where two metals' barriers were calculated to differ by 0.65 eV or more, the measured difference was typically a third of that, so a ranking of metals is the calculation's, and may not hold in real contacts. The 25 electron barriers that were calculated at 0.6 eV or less, with 1.5 eV or more for holes, were 0.5 eV too low on average. About a fifth of the library was added after this comparison: most of its magnets, ordered alloys and semimetals, every crystal of over 24 atoms, and those with Pr, Nd or a noble gas. Eleven electron barriers with those metals, seven of them Cr's, were then 0.77 eV off, or 0.43 without Cr on BN, which was 2.2 eV too low. Three more were stopped unfinished.", "properties": {"electron barrier": {"bar": "missed, with an error in a change of substrate of 0.63 eV, against a bar of 0.40 and 1.31 for predicting no change", "least_change_taken_as_resolved": "0.65 eV"}, "hole barrier": {"bar": "missed, with an error in a change of substrate of 0.80 eV, against a bar of 0.40 and 1.71 for predicting no change", "least_change_taken_as_resolved": "0.8 eV"}}, "failed": {"a barrier's change between two metals on one substrate": "an error of 0.44 eV, against a bar of 0.40 and 0.38 for predicting no change", "work of separation": "an error in a change of 1.04 J/m², against a bar of 0.45 and 0.54 for predicting no change"}}, "known_limit": "Against measurements of liquid metals on crystals with a gap, this method's works of separation did worse than predicting no change. They are those of ideal, clean faces, and can be many times the measured ones, above all on diamond, SiC and nitrides. Our DFT code often warns that a k-mesh, which is shifted off Γ, lacks the crystal's symmetry. For 107 bulk crystals with that warning, the HSE06 gaps were within 0.1 eV of VASP's. Its effect on the slabs is untested.", "warnings": ["Nothing tests how far the two crystals would react in time, or whether this interface could be grown. Other faces, endings or oxygen contents can give very different values."], "caution": "Some of these results are doubtful; see the notes after them.", "substrate": {"formula": "Ba3V2O8", "space_group": "R-3m", "lattice_lengths_A": [5.751, 5.751, 21.286], "face": "(0001)", "cells_in_the_ending": 1, "outer_planes_before_relaxing": "Ba, O₃ at 0.6 Å, V at 1.2 Å, BaO₂ at 2.7 Å", "on_the_relaxed_bare_face": "each element's outermost atom lies at a depth of 0.0 Å for Ba, 0.4 Å for O and 1.0 Å for V", "hse06_gap_eV": 5.34, "r2scan_rvv10_gap_without_spin_orbit_coupling_eV": 4.16, "spin_orbit_coupling_included": true, "bare_ionisation_energy_eV": 5.45, "bare_electron_affinity_eV": 0.11}, "film": {"formula": "Ti2AlN", "space_group": "P6_3/mmc", "lattice_lengths_A": [2.975, 2.975, 13.605], "face": "(0001)", "cells_in_the_ending": 1, "outer_planes_before_relaxing": "Ti, N at 1.2 Å, Ti at 2.3 Å", "on_the_relaxed_bare_face": "each element's outermost atom lies at a depth of 0.0 Å for Ti, 1.2 Å for N and 4.6 Å for Al", "note": "The lattice lengths are the unstrained crystal's, and the bare levels the strained film's.", "bare_work_function_eV": 4.94}, "fit": "4 cells of Ti₂AlN(0001) on 1 of Ba₃V₂O₈(0001), with [2-1-10] along [1-210], in 28.6 Å² and 71 atoms; the film is strained by −3.4% and −3.4% in the plane and +2.0% along its normal", "values": {"electron_barrier_eV": 0.47, "hole_barrier_eV": 4.87, "work_of_separation_J_per_m2": 1.3, "shortest_distance_across_A": 2.03, "interface_dipole_eV": 4.36}, "standard_errors": {"electron_barrier_eV": 0.2, "hole_barrier_eV": 0.2, "interface_dipole_eV": 0.2}, "definitions": {"electron_barrier_eV": "The substrate's conduction edge less the Fermi level.", "hole_barrier_eV": "The Fermi level less the substrate's valence edge.", "work_of_separation_J_per_m2": "The energy to part the interface into two relaxed slabs, with the film still strained.", "shortest_distance_across_A": "The shortest distance between an atom of the substrate and one of the film.", "interface_dipole_eV": "How far joining raises the film's levels against the substrate's, from where a common vacuum level puts them.", "standard_errors": "Rough allowances for tied endings, a field in a slab, charge in r²SCAN's bands or a semimetal's gap on the k-mesh. They aren't statistical, and leave out the method's own error."}, "search": ["the learned potential PET-MAD, with D3's dispersion, relaxed 32 placings of 2 pairs of endings, and has a work of separation of 1.83 J/m² for this one", "Ba₃V₂O₈ ends, before relaxing and in one cell of its face, in Ba, O₃ at 0.6 Å, V at 1.2 Å, BaO₂ at 2.7 Å", "Ti₂AlN ends, before relaxing and in one cell of its face, in Ti, N at 1.2 Å, Ti at 2.3 Å"], "other_endings": [], "bonding": "shortest distance across 2.03 Å (Ti–O, the film's atom first); contacts within 1.17 times their covalent radii and 0.7 Å of both atoms' shortest: Ti–O 10.5 per nm² at 2.03–2.09 Å, Ti–Ba 3.5 per nm² at 2.49 Å", "structure": {"cell_A": [[5.751, 0.0, 0.0], [-2.875, 4.98, 0.0], [0.0, 0.0, 46.08]], "symbols": "Ba O O O V O Ba O V O O O Ba Ba O O O V O Ba O V O O O Ba Ba O O O V O Ba O V O O O Ba Al Ti N Ti Al Ti N Ti Al Ti N Ti Al Ti N Ti Al Ti N Ti Al Ti N Ti Al Ti N Ti Al Ti N Ti", "substrate_atoms": 39, "positions_from_the_learned_potential_A": [[-2.87, 4.98, 6.55], [4.27, 2.44, 7.01], [1.5, 2.48, 7.01], [2.85, 0.06, 7.0], [2.88, 1.66, 7.6], [2.87, 4.97, 9.01], [0.0, 3.33, 9.09], [2.88, 1.64, 9.31], [5.75, 0.0, 10.72], [1.48, 4.17, 11.29], [-1.48, 4.17, 11.29], [-0.0, 1.62, 11.29], [2.88, 1.66, 11.87], [-0.0, 3.32, 13.5], [1.4, 0.81, 14.07], [4.35, 0.81, 14.07], [2.88, 3.36, 14.07], [5.75, 0.0, 14.66], [0.0, 3.32, 16.1], [2.88, 1.66, 16.23], [2.88, 4.98, 16.36], [-0.0, 3.32, 17.8], [-1.4, 2.51, 18.39], [1.4, 2.51, 18.39], [0.0, 4.94, 18.39], [0.0, 0.0, 18.96], [2.88, 1.66, 20.59], [1.4, 4.13, 21.17], [-1.4, 4.13, 21.17], [-0.0, 1.7, 21.17], [0.0, 3.32, 21.69], [2.94, 1.76, 23.59], [2.79, 4.84, 23.41], [0.07, 3.42, 23.38], [2.84, 1.61, 25.31], [1.39, 0.75, 25.83], [4.28, 0.75, 25.87], [2.81, 3.28, 25.9], [-0.05, 3.24, 25.71], [2.81, 1.56, 39.53], [1.38, 0.74, 37.28], [1.38, 2.4, 36.08], [2.81, 1.57, 34.88], [1.38, 0.74, 32.65], [2.81, 1.57, 30.4], [1.39, 2.39, 29.25], [1.39, 0.75, 27.9], [-0.06, 1.56, 39.53], [4.25, 0.74, 37.28], [4.25, 2.4, 36.08], [-0.06, 1.57, 34.88], [4.25, 0.74, 32.65], [-0.06, 1.54, 30.41], [4.24, 2.39, 29.26], [4.24, 0.75, 27.91], [1.38, 4.05, 39.53], [-0.06, 3.23, 37.28], [-0.06, 4.89, 36.08], [1.38, 4.06, 34.88], [-0.06, 3.23, 32.65], [1.4, 4.07, 30.41], [-0.06, 4.91, 29.25], [-0.06, 3.23, 28.24], [-1.5, 4.05, 39.53], [2.82, 3.23, 37.28], [2.81, 4.89, 36.08], [-1.5, 4.06, 34.88], [2.81, 3.23, 32.65], [-1.52, 4.07, 30.41], [2.81, 4.89, 29.16], [2.81, 3.22, 27.91]], "relaxed_positions_A": [[-2.87, 4.98, 6.55], [4.27, 2.44, 7.01], [1.5, 2.48, 7.01], [2.85, 0.06, 7.0], [2.88, 1.66, 7.6], [2.87, 4.97, 9.01], [0.0, 3.33, 9.09], [2.88, 1.64, 9.31], [5.75, 0.0, 10.72], [1.48, 4.17, 11.29], [-1.48, 4.17, 11.29], [0.0, 1.62, 11.29], [2.88, 1.66, 11.87], [0.0, 3.32, 13.5], [1.4, 0.81, 14.07], [4.35, 0.81, 14.07], [2.88, 3.36, 14.07], [5.75, 0.0, 14.66], [0.0, 3.32, 16.1], [2.88, 1.66, 16.23], [2.88, 4.98, 16.36], [0.0, 3.32, 17.8], [-1.4, 2.51, 18.39], [1.4, 2.51, 18.39], [0.0, 4.94, 18.39], [0.0, 0.0, 18.96], [2.88, 1.66, 20.59], [1.4, 4.13, 21.17], [-1.4, 4.13, 21.17], [0.0, 1.7, 21.17], [0.0, 3.32, 21.7], [2.93, 1.75, 23.51], [2.79, 4.84, 23.47], [0.06, 3.42, 23.38], [2.84, 1.6, 25.24], [1.41, 0.76, 25.82], [4.26, 0.74, 25.85], [2.81, 3.26, 25.87], [-0.06, 3.24, 25.73], [2.81, 1.57, 39.55], [1.38, 0.74, 37.3], [1.37, 2.4, 36.1], [2.81, 1.57, 34.91], [1.38, 0.74, 32.67], [2.81, 1.57, 30.39], [1.4, 2.39, 29.23], [1.4, 0.76, 27.91], [-0.06, 1.57, 39.55], [4.25, 0.74, 37.3], [4.25, 2.4, 36.1], [-0.06, 1.57, 34.91], [4.25, 0.74, 32.67], [-0.06, 1.54, 30.4], [4.23, 2.39, 29.23], [4.23, 0.76, 27.91], [1.38, 4.06, 39.55], [-0.06, 3.23, 37.3], [-0.06, 4.89, 36.1], [1.37, 4.06, 34.91], [-0.06, 3.23, 32.67], [1.4, 4.08, 30.4], [-0.06, 4.92, 29.23], [-0.06, 3.23, 28.22], [-1.5, 4.06, 39.55], [2.81, 3.23, 37.3], [2.81, 4.89, 36.1], [-1.5, 4.06, 34.91], [2.81, 3.23, 32.67], [-1.53, 4.08, 30.4], [2.81, 4.89, 29.12], [2.82, 3.2, 27.91]], "largest_force_eV_per_A": 0.066}, "notes_on_the_results": {"warnings": ["The Fermi level has reached r²SCAN's own conduction band, whose carriers hold it back, so the barriers are less sure. The edges are read just behind the relaxed atoms."]}, "run_times": ["structure search with the learned potential PET-MAD and D3 (71 atoms): 120 s on 16 vCPUs (AMD EPYC).", "r²SCAN+rVV10 potentials and edges of a bulk crystal in our DFT code (13 atoms): 6 s on 16 vCPUs (AMD EPYC).", "HSE06 band edges of a bulk crystal in our DFT code (13 atoms): 21 s on 16 vCPUs (AMD EPYC).", "r²SCAN+rVV10 relaxation of a slab in our DFT code, 3 runs (32 to 71 atoms): 70 to 346 s each on 16 vCPUs (Intel Xeon).", "r²SCAN+rVV10 single point of a slab in our DFT code, 3 runs (32 to 71 atoms): 83 to 354 s each on 16 vCPUs (Intel Xeon)."]}